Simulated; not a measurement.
{"series": "Thermal ALD on Ni(111) from NiCp2", "what_changes": "the co-reactant", "about": "These values are gathered from the members' own records, and the series may have further members that aren't given here. A pair of members is compared in the methods that have both. The methods disagree on it if two put it in opposite orders, each by more than any stated margin, and it's otherwise too close to tell if one is within that margin. Signs are counted likewise. A percentage is null where the mean size is within the margin. Agreement between methods doesn't show that they're right.", "quantities": [{"quantity": "the lowest temperature at which the film grows, limited or not, in K", "methods_and_checks": ["Our own mean-field simulations of thermal ALD on one face of the film, every 25 °C from 50 to 650 °C, with rate constants from plane-wave DFT: rev-vdW-DF2's structures and vibrations, and each functional's single points. Doses are 10 Pa of the precursor for 2 s and 100 Pa of each co-reactant for 10 s. optB88-vdW is close kin to rev-vdW-DF2, and RPBE has no dispersion, which can give a molecule a false barrier to landing. The model has only the film's own surface and buries free carbon only where a quantity says so, so it can miss the decomposition that ends a real window. It assumes that by-products never return, so that an uphill cycle can run, that a dose of Si or B limits itself, and that just one layer of a compound film can react in a cycle, and mixes freely. It also assumes that H and a co-reactant's own species don't crowd the precursor's, though in DFT's layers they do. Many windows rest on that, so a note gives rev-vdW-DF2's value with shared crowding where it differs. Each cycle has its own list of steps, whose choice can change a carbon-bearing precursor's growth hundreds of times, and decide whether there is any. A full layer can jam, since a step's products need their whole size in it, which can give a false lack of growth. Growth can be very sensitive to those sizes: making one residue 7% smaller cut one cycle's a hundredfold, and giving fragments that differ only in H their own sizes, in place of one, moved some onsets by over 200 K, in several functionals alike. Growth counts as the film's where it's near its composition, the precursor doesn't go on depositing with its residues, and no one foreign solid stays favoured, with over one atom a nm² of its foreign elements on the face, through all the doses (in unlimited growth, the precursor's) of the last cycle, or of most of the last ones where they swing. One usually is after some dose, so a real film may be impure. Growth doesn't count as self-limited where a longer dose of the precursor, or of a co-reactant with Al or Zn, was found to raise the deposit steeply, to several layers. All four functionals put every checked deposition from a halide, a carbonyl or RuO4 too far uphill, by about half of its enthalpy's mean size, so a lack of growth, or etching, may be false even where they agree. This model missed our pass mark against published processes (70% of each outcome right, and temperatures within 50 K, better than guessing their median and 75% in order). So did an earlier version, whose cases guided its changes. It ran at its own doses, on flat faces, and is fitted to no case, but wasn't built blind to any. Growth counted, self-limited or not, at any temperature that the paper tried, unless one foreign solid stayed favoured. The figures are rev-vdW-DF2's. Its new cases are too few for a pass. Of 6 processes that grew the metal, it grew it in 3, but all of those are just old cases with one more dose. In 6 that grew an oxide or a nitride, it grew no metal, but nothing else either. For 7 precursors, its temperatures of decomposition were a mean 219 K from the published ones (42% of the absolute temperature; +162 K with its sign), or 120 K (23%; +40 K) if their carbon can become graphite, against 85 K for guessing their median. Many of the published ones are only upper bounds, and one is disputed. On the old cases, which are no test of the changes, it grew the metal in 19 of the 24 that did (RPBE in 4, and rev-vdW-DF2 in 2 if every adsorbate crowds every other), and wrongly in 3 of the 11 that didn't. It was off by 78 K (16%; +58 K) in 18 lowest reported temperatures of growth, against 47 K for guessing, and by 267 K (50%; +255 K) in 8 of decomposition, or 126 K (24%; +37 K) with graphite, against 86 K. Temperatures outside 50 to 650 °C count as those ends, and without graphite 9 of the 15 precursors didn't decompose below 650 °C. Most of the processes that grew the metal burn the ligands of Ru, Rh or Ir, and none confirms the model's growth from a chloride, or of a silicide or an aluminide. The model also missed our pass mark on published processes for Co, Cu, Ni, Pt, W and four nitrides, with no silicide or aluminide among them. They were listed beforehand, but the model was then changed after runs on closely related cycles, and a few weren't calculated. In rev-vdW-DF2 it grew the metal in 13 of 15 that did (7 if every adsorbate crowds every other, and 4 in RPBE), though two of those were only a Cu precursor's own decomposition. The count stayed at 13 until more of nitrogen's steps were added, which made it 14, but that came after these results had been seen, so the gain is no test. It grew the metal in just 2 of 12 more that had been set aside as poorer tests. It grew a conducting nitride in 2 of 10 that did, and only from 450 °C. Of 28 that gave an oxide, another nitride or nothing, it wrongly grew the conductor in 11 (4 with that crowding), and nothing in 14. With O₂ or O₃ as the only co-reactant, all 12 processes of Co, Cu, Ni and W really gave oxides, but it gave the metal in 7. It was off by a mean 122 K (23% of the absolute temperature; +89 K with its sign) in 11 lowest reported temperatures of growth, most of all on the nitrides, against 79 K for guessing their median. In 11 temperatures of decomposition, many only bounds and none on Cu or Ni, it was off by 264 K (51%; +264 K), or 135 K (26%; +84 K) with graphite, against 66 K. Those figures count as 650 °C the 2 that didn't grow below that, and the 7 that didn't decompose (1 with graphite)."], "members": [{"member": "(CH3)2NNH2", "note": "None up to 923 K in rev-vdW-DF2, r²SCAN+rVV10, optB88-vdW and RPBE. The precursor's carbon has no sink in the model's main runs, so any that stays shuts the face, and limits the growth by assumption. A lack of deposition by the precursor alone, or a window's upper end, is therefore no sign that it's stable. In the other limit, if its carbon can also become graphite with no barrier, which may be too easy, the precursor alone first goes on depositing at 275 °C in rev-vdW-DF2. Only bare C atoms and chains become graphite, so any other fragments can jam the face, and delay that by over 100 K."}, {"member": "(CH3)3CNH2", "note": "None up to 923 K in rev-vdW-DF2, r²SCAN+rVV10, optB88-vdW and RPBE. The precursor's carbon has no sink in the model's main runs, so any that stays shuts the face, and limits the growth by assumption. A lack of deposition by the precursor alone, or a window's upper end, is therefore no sign that it's stable. In the other limit, if its carbon can also become graphite with no barrier, which may be too easy, the precursor alone first goes on depositing at 275 °C in rev-vdW-DF2. Only bare C atoms and chains become graphite, so any other fragments can jam the face, and delay that by over 100 K."}, {"member": "CH3CH(CH3)OH", "note": "None up to 923 K in rev-vdW-DF2, r²SCAN+rVV10, optB88-vdW and RPBE. With no Hubbard U, rev-vdW-DF2 forms NiO from its elements with a static energy of -1.50 eV, 40% less in size than r²SCAN+rVV10's -2.51, so it may miss an oxide. The precursor's carbon has no sink in the model's main runs, so any that stays shuts the face, and limits the growth by assumption. A lack of deposition by the precursor alone, or a window's upper end, is therefore no sign that it's stable. In the other limit, if its carbon can also become graphite with no barrier, which may be too easy, the precursor alone first goes on depositing at 275 °C in rev-vdW-DF2. Only bare C atoms and chains become graphite, so any other fragments can jam the face, and delay that by over 100 K."}, {"member": "CH3CH2I and then H2", "note": "None up to 923 K in RPBE. With shared crowding, 323 K. The cycles already deposit from 323 K in rev-vdW-DF2 (solid C), 323 K in r²SCAN+rVV10 (solid C) and 323 K in optB88-vdW (solid C), and only the favouring of that solid keeps this from counting. How much of it would form wasn't calculated. At 350 °C rev-vdW-DF2 favours solid C after NiCp2, by 1.06 eV an atom; and C after CH3CH2I, by 1.06 eV an atom. The model keeps such atoms on top, for another dose to remove, so a real film may be less pure, or that solid. The precursor's carbon has no sink in the model's main runs, so any that stays shuts the face, and limits the growth by assumption. A lack of deposition by the precursor alone, or a window's upper end, is therefore no sign that it's stable. In the other limit, if its carbon can also become graphite with no barrier, which may be too easy, the precursor alone first goes on depositing at 275 °C in rev-vdW-DF2. Only bare C atoms and chains become graphite, so any other fragments can jam the face, and delay that by over 100 K.", "rev-vdW-DF2": 548.0, "r²SCAN+rVV10": 348.0, "optB88-vdW": 548.0}, {"member": "CH3CH2OH", "note": "None up to 923 K in rev-vdW-DF2, r²SCAN+rVV10, optB88-vdW and RPBE. The cycles already deposit from 873 K in rev-vdW-DF2 (solid C) and 848 K in optB88-vdW (solid C), and only the favouring of that solid keeps this from counting. How much of it would form wasn't calculated. With no Hubbard U, rev-vdW-DF2 forms NiO from its elements with a static energy of -1.50 eV, 40% less in size than r²SCAN+rVV10's -2.51, so it may miss an oxide. The precursor's carbon has no sink in the model's main runs, so any that stays shuts the face, and limits the growth by assumption. A lack of deposition by the precursor alone, or a window's upper end, is therefore no sign that it's stable. In the other limit, if its carbon can also become graphite with no barrier, which may be too easy, the precursor alone first goes on depositing at 275 °C in rev-vdW-DF2. Only bare C atoms and chains become graphite, so any other fragments can jam the face, and delay that by over 100 K."}, {"member": "CH3OH", "note": "None up to 923 K in rev-vdW-DF2, r²SCAN+rVV10, optB88-vdW and RPBE. The cycles already deposit from 873 K in rev-vdW-DF2 (solid C) and 848 K in optB88-vdW (solid C), and only the favouring of that solid keeps this from counting. How much of it would form wasn't calculated. With no Hubbard U, rev-vdW-DF2 forms NiO from its elements with a static energy of -1.50 eV, 40% less in size than r²SCAN+rVV10's -2.51, so it may miss an oxide. The precursor's carbon has no sink in the model's main runs, so any that stays shuts the face, and limits the growth by assumption. A lack of deposition by the precursor alone, or a window's upper end, is therefore no sign that it's stable. In the other limit, if its carbon can also become graphite with no barrier, which may be too easy, the precursor alone first goes on depositing at 275 °C in rev-vdW-DF2. Only bare C atoms and chains become graphite, so any other fragments can jam the face, and delay that by over 100 K."}, {"member": "H2", "note": "None up to 923 K in RPBE. With shared crowding, 323 K. The cycles already deposit from 323 K in rev-vdW-DF2 (solid C), 323 K in r²SCAN+rVV10 (solid C) and 423 K in optB88-vdW (solid C), and only the favouring of that solid keeps this from counting. How much of it would form wasn't calculated. At 350 °C rev-vdW-DF2 favours solid C after NiCp2, by 1.06 eV an atom. The model keeps such atoms on top, for another dose to remove, so a real film may be less pure, or that solid. The precursor's carbon has no sink in the model's main runs, so any that stays shuts the face, and limits the growth by assumption. A lack of deposition by the precursor alone, or a window's upper end, is therefore no sign that it's stable. In the other limit, if its carbon can also become graphite with no barrier, which may be too easy, the precursor alone first goes on depositing at 275 °C in rev-vdW-DF2. Only bare C atoms and chains become graphite, so any other fragments can jam the face, and delay that by over 100 K. ", "rev-vdW-DF2": 548.0, "r²SCAN+rVV10": 348.0, "optB88-vdW": 548.0}, {"member": "H2O", "note": "None up to 923 K in RPBE. With shared crowding, 898 K. The cycles already deposit from 548 K in rev-vdW-DF2 (solid C), 548 K in r²SCAN+rVV10 (solid NiO) and 523 K in optB88-vdW (solid C), and only the favouring of that solid keeps this from counting. How much of it would form wasn't calculated. At 350 °C rev-vdW-DF2 favours solid C after NiCp2, by 1.05 eV an atom. The model keeps such atoms on top, for another dose to remove, so a real film may be less pure, or that solid. With no Hubbard U, rev-vdW-DF2 forms NiO from its elements with a static energy of -1.50 eV, 40% less in size than r²SCAN+rVV10's -2.51, so it may miss an oxide. The precursor's carbon has no sink in the model's main runs, so any that stays shuts the face, and limits the growth by assumption. A lack of deposition by the precursor alone, or a window's upper end, is therefore no sign that it's stable. In the other limit, if its carbon can also become graphite with no barrier, which may be too easy, the precursor alone first goes on depositing at 275 °C in rev-vdW-DF2. Only bare C atoms and chains become graphite, so any other fragments can jam the face, and delay that by over 100 K.", "rev-vdW-DF2": 573.0, "r²SCAN+rVV10": 623.0, "optB88-vdW": 573.0}, {"member": "H2O2", "note": "None up to 923 K in RPBE. With shared crowding, 673 K. The cycles already deposit from 523 K in rev-vdW-DF2 (solid C) and 523 K in r²SCAN+rVV10 (solid C), and only the favouring of that solid keeps this from counting. How much of it would form wasn't calculated. At 350 °C rev-vdW-DF2 favours solid C after NiCp2, by 1.00 eV an atom; and NiO after H2O2, by 0.11 eV an atom. The model keeps such atoms on top, for another dose to remove, so a real film may be less pure, or that solid. With no Hubbard U, rev-vdW-DF2 forms NiO from its elements with a static energy of -1.50 eV, 40% less in size than r²SCAN+rVV10's -2.51, so it may miss an oxide. The precursor's carbon has no sink in the model's main runs, so any that stays shuts the face, and limits the growth by assumption. A lack of deposition by the precursor alone, or a window's upper end, is therefore no sign that it's stable. In the other limit, if its carbon can also become graphite with no barrier, which may be too easy, the precursor alone first goes on depositing at 275 °C in rev-vdW-DF2. Only bare C atoms and chains become graphite, so any other fragments can jam the face, and delay that by over 100 K.", "rev-vdW-DF2": 548.0, "r²SCAN+rVV10": 548.0, "optB88-vdW": 548.0}, {"member": "HCHO", "note": "None up to 923 K in rev-vdW-DF2, r²SCAN+rVV10, optB88-vdW and RPBE. The cycles already deposit from 473 K in r²SCAN+rVV10 (solid C) and 923 K in optB88-vdW (solid C), and only the favouring of that solid keeps this from counting. How much of it would form wasn't calculated. With no Hubbard U, rev-vdW-DF2 forms NiO from its elements with a static energy of -1.50 eV, 40% less in size than r²SCAN+rVV10's -2.51, so it may miss an oxide. The precursor's carbon has no sink in the model's main runs, so any that stays shuts the face, and limits the growth by assumption. A lack of deposition by the precursor alone, or a window's upper end, is therefore no sign that it's stable. In the other limit, if its carbon can also become graphite with no barrier, which may be too easy, the precursor alone first goes on depositing at 275 °C in rev-vdW-DF2. Only bare C atoms and chains become graphite, so any other fragments can jam the face, and delay that by over 100 K."}, {"member": "HCOOH", "note": "None up to 923 K in RPBE. With shared crowding, 698 K. The cycles already deposit from 323 K in rev-vdW-DF2 (solid C), 473 K in r²SCAN+rVV10 (solid C) and 323 K in optB88-vdW (solid C), and only the favouring of that solid keeps this from counting. How much of it would form wasn't calculated. At 375 °C rev-vdW-DF2 favours solid C after NiCp2, by 1.03 eV an atom. The model keeps such atoms on top, for another dose to remove, so a real film may be less pure, or that solid. With no Hubbard U, rev-vdW-DF2 forms NiO from its elements with a static energy of -1.50 eV, 40% less in size than r²SCAN+rVV10's -2.51, so it may miss an oxide. The precursor's carbon has no sink in the model's main runs, so any that stays shuts the face, and limits the growth by assumption. A lack of deposition by the precursor alone, or a window's upper end, is therefore no sign that it's stable. In the other limit, if its carbon can also become graphite with no barrier, which may be too easy, the precursor alone first goes on depositing at 275 °C in rev-vdW-DF2. Only bare C atoms and chains become graphite, so any other fragments can jam the face, and delay that by over 100 K. ", "rev-vdW-DF2": 623.0, "r²SCAN+rVV10": 723.0, "optB88-vdW": 623.0}, {"member": "HI and then H2", "note": "None up to 923 K in RPBE. With shared crowding, none. The cycles already deposit from 323 K in rev-vdW-DF2 (solid C), 323 K in r²SCAN+rVV10 (solid NiI2) and 448 K in optB88-vdW (solid C), and only the favouring of that solid keeps this from counting. How much of it would form wasn't calculated. At 325 °C rev-vdW-DF2 favours solid C after NiCp2, by 1.04 eV an atom; and C after HI, by 0.68 eV an atom. The model keeps such atoms on top, for another dose to remove, so a real film may be less pure, or that solid. The precursor's carbon has no sink in the model's main runs, so any that stays shuts the face, and limits the growth by assumption. A lack of deposition by the precursor alone, or a window's upper end, is therefore no sign that it's stable. In the other limit, if its carbon can also become graphite with no barrier, which may be too easy, the precursor alone first goes on depositing at 275 °C in rev-vdW-DF2. Only bare C atoms and chains become graphite, so any other fragments can jam the face, and delay that by over 100 K. ", "rev-vdW-DF2": 548.0, "r²SCAN+rVV10": 348.0, "optB88-vdW": 548.0}, {"member": "N2H4", "note": "None up to 923 K in RPBE. With shared crowding, 698 K. The cycles already deposit from 548 K in rev-vdW-DF2 (solid C), 573 K in r²SCAN+rVV10 (solid C) and 573 K in optB88-vdW (solid Ni3N), and only the favouring of that solid keeps this from counting. How much of it would form wasn't calculated. At 350 °C rev-vdW-DF2 favours solid C after NiCp2, by 1.05 eV an atom; and Ni3N (which is unstable to its elements at 300 °C, and so stands for an impure film) after N2H4, by 0.10 eV an atom. The model keeps such atoms on top, for another dose to remove, so a real film may be less pure, or that solid. The precursor's carbon has no sink in the model's main runs, so any that stays shuts the face, and limits the growth by assumption. A lack of deposition by the precursor alone, or a window's upper end, is therefore no sign that it's stable. In the other limit, if its carbon can also become graphite with no barrier, which may be too easy, the precursor alone first goes on depositing at 275 °C in rev-vdW-DF2. Only bare C atoms and chains become graphite, so any other fragments can jam the face, and delay that by over 100 K. Near or below the simulated amounts of N*, DFT's layers rebuild the face or react, so their saturation is unsure, and a real face may go on reacting.", "rev-vdW-DF2": 573.0, "r²SCAN+rVV10": 623.0, "optB88-vdW": 598.0}, {"member": "N2O", "note": "None up to 923 K in RPBE. With shared crowding, 623 K. The cycles already deposit from 498 K in r²SCAN+rVV10 (solid C) and 548 K in optB88-vdW (solid C), and only the favouring of that solid keeps this from counting. How much of it would form wasn't calculated. At 350 °C rev-vdW-DF2 favours solid C after NiCp2, by 1.00 eV an atom. The model keeps such atoms on top, for another dose to remove, so a real film may be less pure, or that solid. With no Hubbard U, rev-vdW-DF2 forms NiO from its elements with a static energy of -1.50 eV, 40% less in size than r²SCAN+rVV10's -2.51, so it may miss an oxide. The precursor's carbon has no sink in the model's main runs, so any that stays shuts the face, and limits the growth by assumption. A lack of deposition by the precursor alone, or a window's upper end, is therefore no sign that it's stable. In the other limit, if its carbon can also become graphite with no barrier, which may be too easy, the precursor alone first goes on depositing at 275 °C in rev-vdW-DF2. Only bare C atoms and chains become graphite, so any other fragments can jam the face, and delay that by over 100 K.", "rev-vdW-DF2": 548.0, "r²SCAN+rVV10": 548.0, "optB88-vdW": 573.0}, {"member": "NH3", "note": "None up to 923 K in RPBE. With shared crowding, 873 K. The cycles already deposit from 573 K in rev-vdW-DF2 (solid C), 623 K in r²SCAN+rVV10 (solid C) and 573 K in optB88-vdW (solid C), and only the favouring of that solid keeps this from counting. How much of it would form wasn't calculated. At 375 °C rev-vdW-DF2 favours solid C after NiCp2, by 1.06 eV an atom; and Ni3N (which is unstable to its elements at 300 °C, and so stands for an impure film) after NH3, by 0.04 eV an atom. The model keeps such atoms on top, for another dose to remove, so a real film may be less pure, or that solid. The precursor's carbon has no sink in the model's main runs, so any that stays shuts the face, and limits the growth by assumption. A lack of deposition by the precursor alone, or a window's upper end, is therefore no sign that it's stable. In the other limit, if its carbon can also become graphite with no barrier, which may be too easy, the precursor alone first goes on depositing at 275 °C in rev-vdW-DF2. Only bare C atoms and chains become graphite, so any other fragments can jam the face, and delay that by over 100 K. Near or below the simulated amounts of N*, DFT's layers rebuild the face or react, so their saturation is unsure, and a real face may go on reacting.", "rev-vdW-DF2": 598.0, "r²SCAN+rVV10": 648.0, "optB88-vdW": 598.0}, {"member": "NH3 and then H2", "note": "None up to 923 K in RPBE. With shared crowding, 323 K. The cycles already deposit from 323 K in rev-vdW-DF2 (solid C), 323 K in r²SCAN+rVV10 (solid C) and 423 K in optB88-vdW (solid C), and only the favouring of that solid keeps this from counting. How much of it would form wasn't calculated. At 350 °C rev-vdW-DF2 favours solid C after NiCp2, by 1.06 eV an atom; and Ni3N (which is unstable to its elements at 300 °C, and so stands for an impure film) after NH3, by 0.05 eV an atom. The model keeps such atoms on top, for another dose to remove, so a real film may be less pure, or that solid. The precursor's carbon has no sink in the model's main runs, so any that stays shuts the face, and limits the growth by assumption. A lack of deposition by the precursor alone, or a window's upper end, is therefore no sign that it's stable. In the other limit, if its carbon can also become graphite with no barrier, which may be too easy, the precursor alone first goes on depositing at 275 °C in rev-vdW-DF2. Only bare C atoms and chains become graphite, so any other fragments can jam the face, and delay that by over 100 K. ", "rev-vdW-DF2": 548.0, "r²SCAN+rVV10": 348.0, "optB88-vdW": 548.0}, {"member": "O2", "note": "None up to 923 K in RPBE. Perhaps lower in rev-vdW-DF2. With shared crowding, 673 K. The cycles already deposit from 498 K in r²SCAN+rVV10 (solid C) and 323 K in optB88-vdW (solid C), and only the favouring of that solid keeps this from counting. How much of it would form wasn't calculated. At 300 °C rev-vdW-DF2 favours solid C after NiCp2, by 0.99 eV an atom; and NiO after O2, by 0.41 eV an atom. The model keeps such atoms on top, for another dose to remove, so a real film may be less pure, or that solid. With O2 or O3 alone, all 12 checked published processes of Co, Cu, Ni and W gave oxides, which can't grow in these cycles, so the growth of metallic Ni is probably false. With no Hubbard U, rev-vdW-DF2 forms NiO from its elements with a static energy of -1.50 eV, 40% less in size than r²SCAN+rVV10's -2.51, so it may miss an oxide. The precursor's carbon has no sink in the model's main runs, so any that stays shuts the face, and limits the growth by assumption. A lack of deposition by the precursor alone, or a window's upper end, is therefore no sign that it's stable. In the other limit, if its carbon can also become graphite with no barrier, which may be too easy, the precursor alone first goes on depositing at 275 °C in rev-vdW-DF2. Only bare C atoms and chains become graphite, so any other fragments can jam the face, and delay that by over 100 K. NiO leaves as fast as its vapour pressure in the model allows at 550 to 650 °C in RPBE. That rate is an upper bound, and the pressure can be several powers of ten off, so any etching, onset or end of growth there is unsure. Near or below the simulated amounts of O*, DFT's layers rebuild the face or react, so their saturation is unsure, and a real face may go on reacting.", "rev-vdW-DF2": 323.0, "r²SCAN+rVV10": 548.0, "optB88-vdW": 523.0}, {"member": "O2 and then CH3OH", "note": "None up to 923 K in RPBE. With shared crowding, 673 K. The cycles already deposit from 323 K in rev-vdW-DF2 (solid C), 348 K in r²SCAN+rVV10 (solid NiO) and 323 K in optB88-vdW (solid C), and only the favouring of that solid keeps this from counting. How much of it would form wasn't calculated. At 325 °C rev-vdW-DF2 favours solid C after NiCp2, by 1.03 eV an atom; and NiO after O2, by 0.39 eV an atom; and C after CH3OH, by 0.59 eV an atom. The model keeps such atoms on top, for another dose to remove, so a real film may be less pure, or that solid. With no Hubbard U, rev-vdW-DF2 forms NiO from its elements with a static energy of -1.50 eV, 40% less in size than r²SCAN+rVV10's -2.51, so it may miss an oxide. The precursor's carbon has no sink in the model's main runs, so any that stays shuts the face, and limits the growth by assumption. A lack of deposition by the precursor alone, or a window's upper end, is therefore no sign that it's stable. In the other limit, if its carbon can also become graphite with no barrier, which may be too easy, the precursor alone first goes on depositing at 275 °C in rev-vdW-DF2. Only bare C atoms and chains become graphite, so any other fragments can jam the face, and delay that by over 100 K. NiO leaves as fast as its vapour pressure in the model allows at 550 to 650 °C in RPBE. That rate is an upper bound, and the pressure can be several powers of ten off, so any etching, onset or end of growth there is unsure. Near or below the simulated amounts of O*, DFT's layers rebuild the face or react, so their saturation is unsure, and a real face may go on reacting.", "rev-vdW-DF2": 348.0, "r²SCAN+rVV10": 548.0, "optB88-vdW": 523.0}, {"member": "O2 and then H2", "note": "None up to 923 K in RPBE. With shared crowding, 523 K. The cycles already deposit from 323 K in rev-vdW-DF2 (solid C), 323 K in r²SCAN+rVV10 (solid C) and 323 K in optB88-vdW (solid C), and only the favouring of that solid keeps this from counting. How much of it would form wasn't calculated. At 300 °C rev-vdW-DF2 favours solid C after NiCp2, by 0.99 eV an atom; and NiO after O2, by 0.41 eV an atom. The model keeps such atoms on top, for another dose to remove, so a real film may be less pure, or that solid. With no Hubbard U, rev-vdW-DF2 forms NiO from its elements with a static energy of -1.50 eV, 40% less in size than r²SCAN+rVV10's -2.51, so it may miss an oxide. The precursor's carbon has no sink in the model's main runs, so any that stays shuts the face, and limits the growth by assumption. A lack of deposition by the precursor alone, or a window's upper end, is therefore no sign that it's stable. In the other limit, if its carbon can also become graphite with no barrier, which may be too easy, the precursor alone first goes on depositing at 275 °C in rev-vdW-DF2. Only bare C atoms and chains become graphite, so any other fragments can jam the face, and delay that by over 100 K. NiO leaves as fast as its vapour pressure in the model allows at 550 to 650 °C in RPBE. That rate is an upper bound, and the pressure can be several powers of ten off, so any etching, onset or end of growth there is unsure. At 100 °C in rev-vdW-DF2; 175 °C in r²SCAN+rVV10; 125 to 150 °C in optB88-vdW the cycles don't settle, but swing, and their mean is given. Such swings need the model's uniform layer, and may not be real.", "rev-vdW-DF2": 348.0, "r²SCAN+rVV10": 348.0, "optB88-vdW": 398.0}, {"member": "O2 and then NH3", "note": "None up to 923 K in RPBE. Perhaps lower in rev-vdW-DF2. With shared crowding, 648 K. The cycles already deposit from 373 K in r²SCAN+rVV10 (solid NiO) and 323 K in optB88-vdW (solid C), and only the favouring of that solid keeps this from counting. How much of it would form wasn't calculated. At 300 °C rev-vdW-DF2 favours solid C after NiCp2, by 0.99 eV an atom; and NiO after O2, by 0.41 eV an atom; and NiO after NH3, by 0.06 eV an atom. The model keeps such atoms on top, for another dose to remove, so a real film may be less pure, or that solid. With no Hubbard U, rev-vdW-DF2 forms NiO from its elements with a static energy of -1.50 eV, 40% less in size than r²SCAN+rVV10's -2.51, so it may miss an oxide. The precursor's carbon has no sink in the model's main runs, so any that stays shuts the face, and limits the growth by assumption. A lack of deposition by the precursor alone, or a window's upper end, is therefore no sign that it's stable. In the other limit, if its carbon can also become graphite with no barrier, which may be too easy, the precursor alone first goes on depositing at 275 °C in rev-vdW-DF2. Only bare C atoms and chains become graphite, so any other fragments can jam the face, and delay that by over 100 K. NiO leaves as fast as its vapour pressure in the model allows at 550 to 650 °C in RPBE. That rate is an upper bound, and the pressure can be several powers of ten off, so any etching, onset or end of growth there is unsure. At 225 °C in optB88-vdW the cycles don't settle, but swing, and their mean is given. Such swings need the model's uniform layer, and may not be real. Near or below the simulated amounts of O*, DFT's layers rebuild the face or react, so their saturation is unsure, and a real face may go on reacting.", "rev-vdW-DF2": 323.0, "r²SCAN+rVV10": 523.0, "optB88-vdW": 348.0}, {"member": "O3", "note": "None up to 923 K in RPBE. Perhaps lower in rev-vdW-DF2. With shared crowding, 673 K. The cycles already deposit from 498 K in r²SCAN+rVV10 (solid C) and 323 K in optB88-vdW (solid C), and only the favouring of that solid keeps this from counting. How much of it would form wasn't calculated. At 300 °C rev-vdW-DF2 favours solid C after NiCp2, by 0.99 eV an atom; and NiO after O3, by 0.45 eV an atom. The model keeps such atoms on top, for another dose to remove, so a real film may be less pure, or that solid. With O2 or O3 alone, all 12 checked published processes of Co, Cu, Ni and W gave oxides, which can't grow in these cycles, so the growth of metallic Ni is probably false. With no Hubbard U, rev-vdW-DF2 forms NiO from its elements with a static energy of -1.50 eV, 40% less in size than r²SCAN+rVV10's -2.51, so it may miss an oxide. The precursor's carbon has no sink in the model's main runs, so any that stays shuts the face, and limits the growth by assumption. A lack of deposition by the precursor alone, or a window's upper end, is therefore no sign that it's stable. In the other limit, if its carbon can also become graphite with no barrier, which may be too easy, the precursor alone first goes on depositing at 275 °C in rev-vdW-DF2. Only bare C atoms and chains become graphite, so any other fragments can jam the face, and delay that by over 100 K. NiO leaves as fast as its vapour pressure in the model allows at 550 to 650 °C in RPBE. That rate is an upper bound, and the pressure can be several powers of ten off, so any etching, onset or end of growth there is unsure. Near or below the simulated amounts of O*, DFT's layers rebuild the face or react, so their saturation is unsure, and a real face may go on reacting.", "rev-vdW-DF2": 323.0, "r²SCAN+rVV10": 548.0, "optB88-vdW": 523.0}, {"member": "O3 and then H2", "note": "None up to 923 K in RPBE. With shared crowding, 523 K. The cycles already deposit from 323 K in rev-vdW-DF2 (solid C), 323 K in r²SCAN+rVV10 (solid NiO) and 323 K in optB88-vdW (solid C), and only the favouring of that solid keeps this from counting. How much of it would form wasn't calculated. At 300 °C rev-vdW-DF2 favours solid C after NiCp2, by 0.99 eV an atom; and NiO after O3, by 0.45 eV an atom. The model keeps such atoms on top, for another dose to remove, so a real film may be less pure, or that solid. With no Hubbard U, rev-vdW-DF2 forms NiO from its elements with a static energy of -1.50 eV, 40% less in size than r²SCAN+rVV10's -2.51, so it may miss an oxide. The precursor's carbon has no sink in the model's main runs, so any that stays shuts the face, and limits the growth by assumption. A lack of deposition by the precursor alone, or a window's upper end, is therefore no sign that it's stable. In the other limit, if its carbon can also become graphite with no barrier, which may be too easy, the precursor alone first goes on depositing at 275 °C in rev-vdW-DF2. Only bare C atoms and chains become graphite, so any other fragments can jam the face, and delay that by over 100 K. NiO leaves as fast as its vapour pressure in the model allows at 550 to 650 °C in RPBE. That rate is an upper bound, and the pressure can be several powers of ten off, so any etching, onset or end of growth there is unsure. At 100 °C in rev-vdW-DF2; 175 °C in r²SCAN+rVV10; 125 to 150 °C in optB88-vdW the cycles don't settle, but swing, and their mean is given. Such swings need the model's uniform layer, and may not be real.", "rev-vdW-DF2": 348.0, "r²SCAN+rVV10": 348.0, "optB88-vdW": 398.0}, {"member": "chd", "note": "None up to 923 K in rev-vdW-DF2, optB88-vdW and RPBE. Perhaps lower in r²SCAN+rVV10. With shared crowding, 323 K. The cycles already deposit from 323 K in rev-vdW-DF2 (solid C) and 323 K in optB88-vdW (solid C), and only the favouring of that solid keeps this from counting. How much of it would form wasn't calculated. The precursor's carbon has no sink in the model's main runs, so any that stays shuts the face, and limits the growth by assumption. A lack of deposition by the precursor alone, or a window's upper end, is therefore no sign that it's stable. In the other limit, if its carbon can also become graphite with no barrier, which may be too easy, the precursor alone first goes on depositing at 275 °C in rev-vdW-DF2. Only bare C atoms and chains become graphite, so any other fragments can jam the face, and delay that by over 100 K.", "r²SCAN+rVV10": 323.0}], "agreement": {"margin": 25.0, "all methods": {"on_each_member's_sign": {"agree": 16, "disagree": 0}, "on_each_pair's_order": {"agree": 40, "disagree": 18, "too_close_to_tell": 62}}, "rev-vdW-DF2 against r²SCAN+rVV10": {"on_each_member's_sign": {"agree": 16, "disagree": 0}, "on_each_pair's_order": {"agree": 42, "disagree": 16, "too_close_to_tell": 62}, "mean_difference": -18.8, "mean_absolute_difference_as_percent_of_the_mean_size": 23.8, "mean_absolute_difference_in_changes_between_members_as_percent_of_their_mean_size": 120.3}, "optB88-vdW against r²SCAN+rVV10": {"on_each_member's_sign": {"agree": 16, "disagree": 0}, "on_each_pair's_order": {"agree": 51, "disagree": 6, "too_close_to_tell": 63}, "mean_difference": 28.1, "mean_absolute_difference_as_percent_of_the_mean_size": 17.6, "mean_absolute_difference_in_changes_between_members_as_percent_of_their_mean_size": 89.1}}}, {"quantity": "the width of the film's window of self-limited growth up to 400 °C, in K (25 for each temperature in it)", "methods_and_checks": ["Our own mean-field simulations of thermal ALD on one face of the film, every 25 °C from 50 to 650 °C, with rate constants from plane-wave DFT: rev-vdW-DF2's structures and vibrations, and each functional's single points. Doses are 10 Pa of the precursor for 2 s and 100 Pa of each co-reactant for 10 s. optB88-vdW is close kin to rev-vdW-DF2, and RPBE has no dispersion, which can give a molecule a false barrier to landing. The model has only the film's own surface and buries free carbon only where a quantity says so, so it can miss the decomposition that ends a real window. It assumes that by-products never return, so that an uphill cycle can run, that a dose of Si or B limits itself, and that just one layer of a compound film can react in a cycle, and mixes freely. It also assumes that H and a co-reactant's own species don't crowd the precursor's, though in DFT's layers they do. Many windows rest on that, so a note gives rev-vdW-DF2's value with shared crowding where it differs. Each cycle has its own list of steps, whose choice can change a carbon-bearing precursor's growth hundreds of times, and decide whether there is any. A full layer can jam, since a step's products need their whole size in it, which can give a false lack of growth. Growth can be very sensitive to those sizes: making one residue 7% smaller cut one cycle's a hundredfold, and giving fragments that differ only in H their own sizes, in place of one, moved some onsets by over 200 K, in several functionals alike. Growth counts as the film's where it's near its composition, the precursor doesn't go on depositing with its residues, and no one foreign solid stays favoured, with over one atom a nm² of its foreign elements on the face, through all the doses (in unlimited growth, the precursor's) of the last cycle, or of most of the last ones where they swing. One usually is after some dose, so a real film may be impure. Growth doesn't count as self-limited where a longer dose of the precursor, or of a co-reactant with Al or Zn, was found to raise the deposit steeply, to several layers. All four functionals put every checked deposition from a halide, a carbonyl or RuO4 too far uphill, by about half of its enthalpy's mean size, so a lack of growth, or etching, may be false even where they agree. This model missed our pass mark against published processes (70% of each outcome right, and temperatures within 50 K, better than guessing their median and 75% in order). So did an earlier version, whose cases guided its changes. It ran at its own doses, on flat faces, and is fitted to no case, but wasn't built blind to any. Growth counted, self-limited or not, at any temperature that the paper tried, unless one foreign solid stayed favoured. The figures are rev-vdW-DF2's. Its new cases are too few for a pass. Of 6 processes that grew the metal, it grew it in 3, but all of those are just old cases with one more dose. In 6 that grew an oxide or a nitride, it grew no metal, but nothing else either. For 7 precursors, its temperatures of decomposition were a mean 219 K from the published ones (42% of the absolute temperature; +162 K with its sign), or 120 K (23%; +40 K) if their carbon can become graphite, against 85 K for guessing their median. Many of the published ones are only upper bounds, and one is disputed. On the old cases, which are no test of the changes, it grew the metal in 19 of the 24 that did (RPBE in 4, and rev-vdW-DF2 in 2 if every adsorbate crowds every other), and wrongly in 3 of the 11 that didn't. It was off by 78 K (16%; +58 K) in 18 lowest reported temperatures of growth, against 47 K for guessing, and by 267 K (50%; +255 K) in 8 of decomposition, or 126 K (24%; +37 K) with graphite, against 86 K. Temperatures outside 50 to 650 °C count as those ends, and without graphite 9 of the 15 precursors didn't decompose below 650 °C. Most of the processes that grew the metal burn the ligands of Ru, Rh or Ir, and none confirms the model's growth from a chloride, or of a silicide or an aluminide. The model also missed our pass mark on published processes for Co, Cu, Ni, Pt, W and four nitrides, with no silicide or aluminide among them. They were listed beforehand, but the model was then changed after runs on closely related cycles, and a few weren't calculated. In rev-vdW-DF2 it grew the metal in 13 of 15 that did (7 if every adsorbate crowds every other, and 4 in RPBE), though two of those were only a Cu precursor's own decomposition. The count stayed at 13 until more of nitrogen's steps were added, which made it 14, but that came after these results had been seen, so the gain is no test. It grew the metal in just 2 of 12 more that had been set aside as poorer tests. It grew a conducting nitride in 2 of 10 that did, and only from 450 °C. Of 28 that gave an oxide, another nitride or nothing, it wrongly grew the conductor in 11 (4 with that crowding), and nothing in 14. With O₂ or O₃ as the only co-reactant, all 12 processes of Co, Cu, Ni and W really gave oxides, but it gave the metal in 7. It was off by a mean 122 K (23% of the absolute temperature; +89 K with its sign) in 11 lowest reported temperatures of growth, most of all on the nitrides, against 79 K for guessing their median. In 11 temperatures of decomposition, many only bounds and none on Cu or Ni, it was off by 264 K (51%; +264 K), or 135 K (26%; +84 K) with graphite, against 66 K. Those figures count as 650 °C the 2 that didn't grow below that, and the 7 that didn't decompose (1 with graphite)."], "members": [{"member": "(CH3)2NNH2", "note": "The precursor's carbon has no sink in the model's main runs, so any that stays shuts the face, and limits the growth by assumption. A lack of deposition by the precursor alone, or a window's upper end, is therefore no sign that it's stable. In the other limit, if its carbon can also become graphite with no barrier, which may be too easy, the precursor alone first goes on depositing at 275 °C in rev-vdW-DF2. Only bare C atoms and chains become graphite, so any other fragments can jam the face, and delay that by over 100 K.", "rev-vdW-DF2": 0.0, "r²SCAN+rVV10": 0.0, "optB88-vdW": 0.0, "RPBE": 0.0}, {"member": "(CH3)3CNH2", "note": "The precursor's carbon has no sink in the model's main runs, so any that stays shuts the face, and limits the growth by assumption. A lack of deposition by the precursor alone, or a window's upper end, is therefore no sign that it's stable. In the other limit, if its carbon can also become graphite with no barrier, which may be too easy, the precursor alone first goes on depositing at 275 °C in rev-vdW-DF2. Only bare C atoms and chains become graphite, so any other fragments can jam the face, and delay that by over 100 K.", "rev-vdW-DF2": 0.0, "r²SCAN+rVV10": 0.0, "optB88-vdW": 0.0, "RPBE": 0.0}, {"member": "CH3CH(CH3)OH", "note": "With no Hubbard U, rev-vdW-DF2 forms NiO from its elements with a static energy of -1.50 eV, 40% less in size than r²SCAN+rVV10's -2.51, so it may miss an oxide. The precursor's carbon has no sink in the model's main runs, so any that stays shuts the face, and limits the growth by assumption. A lack of deposition by the precursor alone, or a window's upper end, is therefore no sign that it's stable. In the other limit, if its carbon can also become graphite with no barrier, which may be too easy, the precursor alone first goes on depositing at 275 °C in rev-vdW-DF2. Only bare C atoms and chains become graphite, so any other fragments can jam the face, and delay that by over 100 K.", "rev-vdW-DF2": 0.0, "r²SCAN+rVV10": 0.0, "optB88-vdW": 0.0, "RPBE": 0.0}, {"member": "CH3CH2I and then H2", "note": "With shared crowding, 200 K. The precursor's own deposition leaves 0 K of rev-vdW-DF2's window if its carbon can also become graphite with no barrier. At 350 °C rev-vdW-DF2 favours solid C after NiCp2, by 1.06 eV an atom; and C after CH3CH2I, by 1.06 eV an atom. The model keeps such atoms on top, for another dose to remove, so a real film may be less pure, or that solid. The precursor's carbon has no sink in the model's main runs, so any that stays shuts the face, and limits the growth by assumption. A lack of deposition by the precursor alone, or a window's upper end, is therefore no sign that it's stable. In the other limit, if its carbon can also become graphite with no barrier, which may be too easy, the precursor alone first goes on depositing at 275 °C in rev-vdW-DF2. Only bare C atoms and chains become graphite, so any other fragments can jam the face, and delay that by over 100 K.", "rev-vdW-DF2": 150.0, "r²SCAN+rVV10": 275.0, "optB88-vdW": 150.0, "RPBE": 0.0}, {"member": "CH3CH2OH", "note": "With no Hubbard U, rev-vdW-DF2 forms NiO from its elements with a static energy of -1.50 eV, 40% less in size than r²SCAN+rVV10's -2.51, so it may miss an oxide. The precursor's carbon has no sink in the model's main runs, so any that stays shuts the face, and limits the growth by assumption. A lack of deposition by the precursor alone, or a window's upper end, is therefore no sign that it's stable. In the other limit, if its carbon can also become graphite with no barrier, which may be too easy, the precursor alone first goes on depositing at 275 °C in rev-vdW-DF2. Only bare C atoms and chains become graphite, so any other fragments can jam the face, and delay that by over 100 K.", "rev-vdW-DF2": 0.0, "r²SCAN+rVV10": 0.0, "optB88-vdW": 0.0, "RPBE": 0.0}, {"member": "CH3OH", "note": "With no Hubbard U, rev-vdW-DF2 forms NiO from its elements with a static energy of -1.50 eV, 40% less in size than r²SCAN+rVV10's -2.51, so it may miss an oxide. The precursor's carbon has no sink in the model's main runs, so any that stays shuts the face, and limits the growth by assumption. A lack of deposition by the precursor alone, or a window's upper end, is therefore no sign that it's stable. In the other limit, if its carbon can also become graphite with no barrier, which may be too easy, the precursor alone first goes on depositing at 275 °C in rev-vdW-DF2. Only bare C atoms and chains become graphite, so any other fragments can jam the face, and delay that by over 100 K.", "rev-vdW-DF2": 0.0, "r²SCAN+rVV10": 0.0, "optB88-vdW": 0.0, "RPBE": 0.0}, {"member": "H2", "note": "With shared crowding, 175 K. The precursor's own deposition leaves 0 K of rev-vdW-DF2's window if its carbon can also become graphite with no barrier. At 350 °C rev-vdW-DF2 favours solid C after NiCp2, by 1.06 eV an atom. The model keeps such atoms on top, for another dose to remove, so a real film may be less pure, or that solid. The precursor's carbon has no sink in the model's main runs, so any that stays shuts the face, and limits the growth by assumption. A lack of deposition by the precursor alone, or a window's upper end, is therefore no sign that it's stable. In the other limit, if its carbon can also become graphite with no barrier, which may be too easy, the precursor alone first goes on depositing at 275 °C in rev-vdW-DF2. Only bare C atoms and chains become graphite, so any other fragments can jam the face, and delay that by over 100 K. ", "rev-vdW-DF2": 150.0, "r²SCAN+rVV10": 275.0, "optB88-vdW": 150.0, "RPBE": 0.0}, {"member": "H2O", "note": "With shared crowding, 0 K. The precursor's own deposition leaves 0 K of rev-vdW-DF2's window if its carbon can also become graphite with no barrier. At 350 °C rev-vdW-DF2 favours solid C after NiCp2, by 1.05 eV an atom. The model keeps such atoms on top, for another dose to remove, so a real film may be less pure, or that solid. With no Hubbard U, rev-vdW-DF2 forms NiO from its elements with a static energy of -1.50 eV, 40% less in size than r²SCAN+rVV10's -2.51, so it may miss an oxide. The precursor's carbon has no sink in the model's main runs, so any that stays shuts the face, and limits the growth by assumption. A lack of deposition by the precursor alone, or a window's upper end, is therefore no sign that it's stable. In the other limit, if its carbon can also become graphite with no barrier, which may be too easy, the precursor alone first goes on depositing at 275 °C in rev-vdW-DF2. Only bare C atoms and chains become graphite, so any other fragments can jam the face, and delay that by over 100 K.", "rev-vdW-DF2": 125.0, "r²SCAN+rVV10": 75.0, "optB88-vdW": 125.0, "RPBE": 0.0}, {"member": "H2O2", "note": "With shared crowding, 25 K. The precursor's own deposition leaves 0 K of rev-vdW-DF2's window if its carbon can also become graphite with no barrier. At 350 °C rev-vdW-DF2 favours solid C after NiCp2, by 1.00 eV an atom; and NiO after H2O2, by 0.11 eV an atom. The model keeps such atoms on top, for another dose to remove, so a real film may be less pure, or that solid. With no Hubbard U, rev-vdW-DF2 forms NiO from its elements with a static energy of -1.50 eV, 40% less in size than r²SCAN+rVV10's -2.51, so it may miss an oxide. The precursor's carbon has no sink in the model's main runs, so any that stays shuts the face, and limits the growth by assumption. A lack of deposition by the precursor alone, or a window's upper end, is therefore no sign that it's stable. In the other limit, if its carbon can also become graphite with no barrier, which may be too easy, the precursor alone first goes on depositing at 275 °C in rev-vdW-DF2. Only bare C atoms and chains become graphite, so any other fragments can jam the face, and delay that by over 100 K.", "rev-vdW-DF2": 150.0, "r²SCAN+rVV10": 150.0, "optB88-vdW": 150.0, "RPBE": 0.0}, {"member": "HCHO", "note": "With no Hubbard U, rev-vdW-DF2 forms NiO from its elements with a static energy of -1.50 eV, 40% less in size than r²SCAN+rVV10's -2.51, so it may miss an oxide. The precursor's carbon has no sink in the model's main runs, so any that stays shuts the face, and limits the growth by assumption. A lack of deposition by the precursor alone, or a window's upper end, is therefore no sign that it's stable. In the other limit, if its carbon can also become graphite with no barrier, which may be too easy, the precursor alone first goes on depositing at 275 °C in rev-vdW-DF2. Only bare C atoms and chains become graphite, so any other fragments can jam the face, and delay that by over 100 K.", "rev-vdW-DF2": 0.0, "r²SCAN+rVV10": 0.0, "optB88-vdW": 0.0, "RPBE": 0.0}, {"member": "HCOOH", "note": "With shared crowding, 0 K. The precursor's own deposition leaves 0 K of rev-vdW-DF2's window if its carbon can also become graphite with no barrier. At 375 °C rev-vdW-DF2 favours solid C after NiCp2, by 1.03 eV an atom. The model keeps such atoms on top, for another dose to remove, so a real film may be less pure, or that solid. With no Hubbard U, rev-vdW-DF2 forms NiO from its elements with a static energy of -1.50 eV, 40% less in size than r²SCAN+rVV10's -2.51, so it may miss an oxide. The precursor's carbon has no sink in the model's main runs, so any that stays shuts the face, and limits the growth by assumption. A lack of deposition by the precursor alone, or a window's upper end, is therefore no sign that it's stable. In the other limit, if its carbon can also become graphite with no barrier, which may be too easy, the precursor alone first goes on depositing at 275 °C in rev-vdW-DF2. Only bare C atoms and chains become graphite, so any other fragments can jam the face, and delay that by over 100 K. ", "rev-vdW-DF2": 75.0, "r²SCAN+rVV10": 0.0, "optB88-vdW": 75.0, "RPBE": 0.0}, {"member": "HI and then H2", "note": "With shared crowding, 0 K. The precursor's own deposition leaves 0 K of rev-vdW-DF2's window if its carbon can also become graphite with no barrier. At 325 °C rev-vdW-DF2 favours solid C after NiCp2, by 1.04 eV an atom; and C after HI, by 0.68 eV an atom. The model keeps such atoms on top, for another dose to remove, so a real film may be less pure, or that solid. The precursor's carbon has no sink in the model's main runs, so any that stays shuts the face, and limits the growth by assumption. A lack of deposition by the precursor alone, or a window's upper end, is therefore no sign that it's stable. In the other limit, if its carbon can also become graphite with no barrier, which may be too easy, the precursor alone first goes on depositing at 275 °C in rev-vdW-DF2. Only bare C atoms and chains become graphite, so any other fragments can jam the face, and delay that by over 100 K. ", "rev-vdW-DF2": 125.0, "r²SCAN+rVV10": 225.0, "optB88-vdW": 50.0, "RPBE": 0.0}, {"member": "N2H4", "note": "With shared crowding, 0 K. The precursor's own deposition leaves 0 K of rev-vdW-DF2's window if its carbon can also become graphite with no barrier. At 350 °C rev-vdW-DF2 favours solid C after NiCp2, by 1.05 eV an atom; and Ni3N (which is unstable to its elements at 300 °C, and so stands for an impure film) after N2H4, by 0.10 eV an atom. The model keeps such atoms on top, for another dose to remove, so a real film may be less pure, or that solid. The precursor's carbon has no sink in the model's main runs, so any that stays shuts the face, and limits the growth by assumption. A lack of deposition by the precursor alone, or a window's upper end, is therefore no sign that it's stable. In the other limit, if its carbon can also become graphite with no barrier, which may be too easy, the precursor alone first goes on depositing at 275 °C in rev-vdW-DF2. Only bare C atoms and chains become graphite, so any other fragments can jam the face, and delay that by over 100 K. Near or below the simulated amounts of N*, DFT's layers rebuild the face or react, so their saturation is unsure, and a real face may go on reacting.", "rev-vdW-DF2": 125.0, "r²SCAN+rVV10": 75.0, "optB88-vdW": 100.0, "RPBE": 0.0}, {"member": "N2O", "note": "With shared crowding, 75 K. The precursor's own deposition leaves 0 K of rev-vdW-DF2's window if its carbon can also become graphite with no barrier. At 350 °C rev-vdW-DF2 favours solid C after NiCp2, by 1.00 eV an atom. The model keeps such atoms on top, for another dose to remove, so a real film may be less pure, or that solid. With no Hubbard U, rev-vdW-DF2 forms NiO from its elements with a static energy of -1.50 eV, 40% less in size than r²SCAN+rVV10's -2.51, so it may miss an oxide. The precursor's carbon has no sink in the model's main runs, so any that stays shuts the face, and limits the growth by assumption. A lack of deposition by the precursor alone, or a window's upper end, is therefore no sign that it's stable. In the other limit, if its carbon can also become graphite with no barrier, which may be too easy, the precursor alone first goes on depositing at 275 °C in rev-vdW-DF2. Only bare C atoms and chains become graphite, so any other fragments can jam the face, and delay that by over 100 K.", "rev-vdW-DF2": 150.0, "r²SCAN+rVV10": 150.0, "optB88-vdW": 125.0, "RPBE": 0.0}, {"member": "NH3", "note": "With shared crowding, 0 K. The precursor's own deposition leaves 0 K of rev-vdW-DF2's window if its carbon can also become graphite with no barrier. At 375 °C rev-vdW-DF2 favours solid C after NiCp2, by 1.06 eV an atom; and Ni3N (which is unstable to its elements at 300 °C, and so stands for an impure film) after NH3, by 0.04 eV an atom. The model keeps such atoms on top, for another dose to remove, so a real film may be less pure, or that solid. The precursor's carbon has no sink in the model's main runs, so any that stays shuts the face, and limits the growth by assumption. A lack of deposition by the precursor alone, or a window's upper end, is therefore no sign that it's stable. In the other limit, if its carbon can also become graphite with no barrier, which may be too easy, the precursor alone first goes on depositing at 275 °C in rev-vdW-DF2. Only bare C atoms and chains become graphite, so any other fragments can jam the face, and delay that by over 100 K. Near or below the simulated amounts of N*, DFT's layers rebuild the face or react, so their saturation is unsure, and a real face may go on reacting.", "rev-vdW-DF2": 100.0, "r²SCAN+rVV10": 50.0, "optB88-vdW": 100.0, "RPBE": 0.0}, {"member": "NH3 and then H2", "note": "With shared crowding, 175 K. The precursor's own deposition leaves 0 K of rev-vdW-DF2's window if its carbon can also become graphite with no barrier. At 350 °C rev-vdW-DF2 favours solid C after NiCp2, by 1.06 eV an atom; and Ni3N (which is unstable to its elements at 300 °C, and so stands for an impure film) after NH3, by 0.05 eV an atom. The model keeps such atoms on top, for another dose to remove, so a real film may be less pure, or that solid. The precursor's carbon has no sink in the model's main runs, so any that stays shuts the face, and limits the growth by assumption. A lack of deposition by the precursor alone, or a window's upper end, is therefore no sign that it's stable. In the other limit, if its carbon can also become graphite with no barrier, which may be too easy, the precursor alone first goes on depositing at 275 °C in rev-vdW-DF2. Only bare C atoms and chains become graphite, so any other fragments can jam the face, and delay that by over 100 K. ", "rev-vdW-DF2": 150.0, "r²SCAN+rVV10": 250.0, "optB88-vdW": 150.0, "RPBE": 0.0}, {"member": "O2", "note": "With shared crowding, 25 K. The precursor's own deposition leaves 75 K of rev-vdW-DF2's window if its carbon can also become graphite with no barrier. At 300 °C rev-vdW-DF2 favours solid C after NiCp2, by 0.99 eV an atom; and NiO after O2, by 0.41 eV an atom. The model keeps such atoms on top, for another dose to remove, so a real film may be less pure, or that solid. With O2 or O3 alone, all 12 checked published processes of Co, Cu, Ni and W gave oxides, which can't grow in these cycles, so the growth of metallic Ni is probably false. With no Hubbard U, rev-vdW-DF2 forms NiO from its elements with a static energy of -1.50 eV, 40% less in size than r²SCAN+rVV10's -2.51, so it may miss an oxide. The precursor's carbon has no sink in the model's main runs, so any that stays shuts the face, and limits the growth by assumption. A lack of deposition by the precursor alone, or a window's upper end, is therefore no sign that it's stable. In the other limit, if its carbon can also become graphite with no barrier, which may be too easy, the precursor alone first goes on depositing at 275 °C in rev-vdW-DF2. Only bare C atoms and chains become graphite, so any other fragments can jam the face, and delay that by over 100 K. NiO leaves as fast as its vapour pressure in the model allows at 550 to 650 °C in RPBE. That rate is an upper bound, and the pressure can be several powers of ten off, so any etching, onset or end of growth there is unsure. Near or below the simulated amounts of O*, DFT's layers rebuild the face or react, so their saturation is unsure, and a real face may go on reacting.", "rev-vdW-DF2": 225.0, "r²SCAN+rVV10": 150.0, "optB88-vdW": 175.0, "RPBE": 0.0}, {"member": "O2 and then CH3OH", "note": "With shared crowding, 25 K. The precursor's own deposition leaves 50 K of rev-vdW-DF2's window if its carbon can also become graphite with no barrier. At 325 °C rev-vdW-DF2 favours solid C after NiCp2, by 1.03 eV an atom; and NiO after O2, by 0.39 eV an atom; and C after CH3OH, by 0.59 eV an atom. The model keeps such atoms on top, for another dose to remove, so a real film may be less pure, or that solid. With no Hubbard U, rev-vdW-DF2 forms NiO from its elements with a static energy of -1.50 eV, 40% less in size than r²SCAN+rVV10's -2.51, so it may miss an oxide. The precursor's carbon has no sink in the model's main runs, so any that stays shuts the face, and limits the growth by assumption. A lack of deposition by the precursor alone, or a window's upper end, is therefore no sign that it's stable. In the other limit, if its carbon can also become graphite with no barrier, which may be too easy, the precursor alone first goes on depositing at 275 °C in rev-vdW-DF2. Only bare C atoms and chains become graphite, so any other fragments can jam the face, and delay that by over 100 K. NiO leaves as fast as its vapour pressure in the model allows at 550 to 650 °C in RPBE. That rate is an upper bound, and the pressure can be several powers of ten off, so any etching, onset or end of growth there is unsure. Near or below the simulated amounts of O*, DFT's layers rebuild the face or react, so their saturation is unsure, and a real face may go on reacting.", "rev-vdW-DF2": 200.0, "r²SCAN+rVV10": 150.0, "optB88-vdW": 175.0, "RPBE": 0.0}, {"member": "O2 and then H2", "note": "With shared crowding, 175 K. The precursor's own deposition leaves 100 K of rev-vdW-DF2's window if its carbon can also become graphite with no barrier. At 300 °C rev-vdW-DF2 favours solid C after NiCp2, by 0.99 eV an atom; and NiO after O2, by 0.41 eV an atom. The model keeps such atoms on top, for another dose to remove, so a real film may be less pure, or that solid. With no Hubbard U, rev-vdW-DF2 forms NiO from its elements with a static energy of -1.50 eV, 40% less in size than r²SCAN+rVV10's -2.51, so it may miss an oxide. The precursor's carbon has no sink in the model's main runs, so any that stays shuts the face, and limits the growth by assumption. A lack of deposition by the precursor alone, or a window's upper end, is therefore no sign that it's stable. In the other limit, if its carbon can also become graphite with no barrier, which may be too easy, the precursor alone first goes on depositing at 275 °C in rev-vdW-DF2. Only bare C atoms and chains become graphite, so any other fragments can jam the face, and delay that by over 100 K. NiO leaves as fast as its vapour pressure in the model allows at 550 to 650 °C in RPBE. That rate is an upper bound, and the pressure can be several powers of ten off, so any etching, onset or end of growth there is unsure. At 100 °C in rev-vdW-DF2; 175 °C in r²SCAN+rVV10; 125 to 150 °C in optB88-vdW the cycles don't settle, but swing, and their mean is given. Such swings need the model's uniform layer, and may not be real.", "rev-vdW-DF2": 250.0, "r²SCAN+rVV10": 300.0, "optB88-vdW": 200.0, "RPBE": 0.0}, {"member": "O2 and then NH3", "note": "With shared crowding, 50 K. The precursor's own deposition leaves 100 K of rev-vdW-DF2's window if its carbon can also become graphite with no barrier. At 300 °C rev-vdW-DF2 favours solid C after NiCp2, by 0.99 eV an atom; and NiO after O2, by 0.41 eV an atom; and NiO after NH3, by 0.06 eV an atom. The model keeps such atoms on top, for another dose to remove, so a real film may be less pure, or that solid. With no Hubbard U, rev-vdW-DF2 forms NiO from its elements with a static energy of -1.50 eV, 40% less in size than r²SCAN+rVV10's -2.51, so it may miss an oxide. The precursor's carbon has no sink in the model's main runs, so any that stays shuts the face, and limits the growth by assumption. A lack of deposition by the precursor alone, or a window's upper end, is therefore no sign that it's stable. In the other limit, if its carbon can also become graphite with no barrier, which may be too easy, the precursor alone first goes on depositing at 275 °C in rev-vdW-DF2. Only bare C atoms and chains become graphite, so any other fragments can jam the face, and delay that by over 100 K. NiO leaves as fast as its vapour pressure in the model allows at 550 to 650 °C in RPBE. That rate is an upper bound, and the pressure can be several powers of ten off, so any etching, onset or end of growth there is unsure. At 225 °C in optB88-vdW the cycles don't settle, but swing, and their mean is given. Such swings need the model's uniform layer, and may not be real. Near or below the simulated amounts of O*, DFT's layers rebuild the face or react, so their saturation is unsure, and a real face may go on reacting.", "rev-vdW-DF2": 250.0, "r²SCAN+rVV10": 175.0, "optB88-vdW": 200.0, "RPBE": 0.0}, {"member": "O3", "note": "With shared crowding, 25 K. The precursor's own deposition leaves 75 K of rev-vdW-DF2's window if its carbon can also become graphite with no barrier. At 300 °C rev-vdW-DF2 favours solid C after NiCp2, by 0.99 eV an atom; and NiO after O3, by 0.45 eV an atom. The model keeps such atoms on top, for another dose to remove, so a real film may be less pure, or that solid. With O2 or O3 alone, all 12 checked published processes of Co, Cu, Ni and W gave oxides, which can't grow in these cycles, so the growth of metallic Ni is probably false. With no Hubbard U, rev-vdW-DF2 forms NiO from its elements with a static energy of -1.50 eV, 40% less in size than r²SCAN+rVV10's -2.51, so it may miss an oxide. The precursor's carbon has no sink in the model's main runs, so any that stays shuts the face, and limits the growth by assumption. A lack of deposition by the precursor alone, or a window's upper end, is therefore no sign that it's stable. In the other limit, if its carbon can also become graphite with no barrier, which may be too easy, the precursor alone first goes on depositing at 275 °C in rev-vdW-DF2. Only bare C atoms and chains become graphite, so any other fragments can jam the face, and delay that by over 100 K. NiO leaves as fast as its vapour pressure in the model allows at 550 to 650 °C in RPBE. That rate is an upper bound, and the pressure can be several powers of ten off, so any etching, onset or end of growth there is unsure. Near or below the simulated amounts of O*, DFT's layers rebuild the face or react, so their saturation is unsure, and a real face may go on reacting.", "rev-vdW-DF2": 225.0, "r²SCAN+rVV10": 150.0, "optB88-vdW": 175.0, "RPBE": 0.0}, {"member": "O3 and then H2", "note": "With shared crowding, 175 K. The precursor's own deposition leaves 100 K of rev-vdW-DF2's window if its carbon can also become graphite with no barrier. At 300 °C rev-vdW-DF2 favours solid C after NiCp2, by 0.99 eV an atom; and NiO after O3, by 0.45 eV an atom. The model keeps such atoms on top, for another dose to remove, so a real film may be less pure, or that solid. With no Hubbard U, rev-vdW-DF2 forms NiO from its elements with a static energy of -1.50 eV, 40% less in size than r²SCAN+rVV10's -2.51, so it may miss an oxide. The precursor's carbon has no sink in the model's main runs, so any that stays shuts the face, and limits the growth by assumption. A lack of deposition by the precursor alone, or a window's upper end, is therefore no sign that it's stable. In the other limit, if its carbon can also become graphite with no barrier, which may be too easy, the precursor alone first goes on depositing at 275 °C in rev-vdW-DF2. Only bare C atoms and chains become graphite, so any other fragments can jam the face, and delay that by over 100 K. NiO leaves as fast as its vapour pressure in the model allows at 550 to 650 °C in RPBE. That rate is an upper bound, and the pressure can be several powers of ten off, so any etching, onset or end of growth there is unsure. At 100 °C in rev-vdW-DF2; 175 °C in r²SCAN+rVV10; 125 to 150 °C in optB88-vdW the cycles don't settle, but swing, and their mean is given. Such swings need the model's uniform layer, and may not be real.", "rev-vdW-DF2": 250.0, "r²SCAN+rVV10": 300.0, "optB88-vdW": 200.0, "RPBE": 0.0}, {"member": "chd", "note": "With shared crowding, 50 K. The precursor's carbon has no sink in the model's main runs, so any that stays shuts the face, and limits the growth by assumption. A lack of deposition by the precursor alone, or a window's upper end, is therefore no sign that it's stable. In the other limit, if its carbon can also become graphite with no barrier, which may be too easy, the precursor alone first goes on depositing at 275 °C in rev-vdW-DF2. Only bare C atoms and chains become graphite, so any other fragments can jam the face, and delay that by over 100 K.", "rev-vdW-DF2": 0.0, "r²SCAN+rVV10": 50.0, "optB88-vdW": 0.0, "RPBE": 0.0}], "agreement": {"margin": 25.0, "all methods but RPBE": {"on_each_member's_sign": {"agree": 15, "disagree": 0, "too_close_to_tell": 8}, "on_each_pair's_order": {"agree": 144, "disagree": 22, "too_close_to_tell": 87}}, "all methods": {"on_each_member's_sign": {"agree": 0, "disagree": 0, "too_close_to_tell": 23}, "on_each_pair's_order": {"agree": 0, "disagree": 22, "too_close_to_tell": 231}}, "r²SCAN+rVV10 against rev-vdW-DF2": {"on_each_member's_sign": {"agree": 15, "disagree": 0, "too_close_to_tell": 8}, "on_each_pair's_order": {"agree": 149, "disagree": 17, "too_close_to_tell": 87}, "mean_difference": 4.35, "mean_absolute_difference_as_percent_of_the_mean_size": 40.7, "mean_absolute_difference_in_changes_between_members_as_percent_of_their_mean_size": 68.7}, "optB88-vdW against rev-vdW-DF2": {"on_each_member's_sign": {"agree": 16, "disagree": 0, "too_close_to_tell": 7}, "on_each_pair's_order": {"agree": 170, "disagree": 0, "too_close_to_tell": 83}, "mean_difference": -17.4, "mean_absolute_difference_as_percent_of_the_mean_size": 14.8, "mean_absolute_difference_in_changes_between_members_as_percent_of_their_mean_size": 23.4}, "RPBE against rev-vdW-DF2": {"on_each_member's_sign": {"agree": 0, "disagree": 0, "too_close_to_tell": 23}, "on_each_pair's_order": {"agree": 0, "disagree": 0, "too_close_to_tell": 253}, "mean_difference": -117.0, "mean_absolute_difference_as_percent_of_the_mean_size": 100.0, "mean_absolute_difference_in_changes_between_members_as_percent_of_their_mean_size": 100.0}}}]}